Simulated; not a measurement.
{"material": "R-3m PtCoO₂(0001) on P4₂/mnm SnO₂(101)", "family": "metals on semiconductors and insulators", "design": {"substrate": "SnO2", "film": "PtCoO2", "fit": 1}, "method": "One abrupt interface between two stoichiometric slabs in vacuum, at 0 K, with the film strained to the substrate. Indices are on the axes of each space group's standard setting. Each crystal was relaxed beforehand in r²SCAN+rVV10 in VASP. The learned potential PET-MAD ranked its faces and endings, and with D3 chose the arrangement, and but for magnetic metals and some other magnets set the film's thinning and inner displacements and each slab's far face, which DFT holds as they are. r²SCAN+rVV10 in our DFT code (PAW, 480 eV, dipole correction) relaxed up to 6 Å on each side of the interface, and the same atoms of each slab alone, for up to three pairs of endings. The values are those of the pair with the highest work of separation less the cost of its two cuts, which is the potential's less what the bare slabs gain in DFT. Band edges are those of the unstrained bulk crystals in HSE06, plus any spin–orbit shift from r²SCAN in VASP, lined up by the atoms' potentials in each slab's middle, and followed to the interface along any field there.", "check_against_measurements": {"summary": "The barriers were compared with published measurements on 249 pairs, whatever face was measured and with a pair's two barriers related by its measured gap, and were 0.45 eV off for electrons and 0.53 for holes (root mean square), with the largest misses on wide gaps. Their differences between two substrates under one metal beat predicting none, though for electrons only narrowly without the gaps of over 5 eV, but those between two metals on one substrate didn't: they were 0.44 eV off against 0.38, though 70% of those measured at 0.2 eV or more had the right sign. The works were compared with those of 62 pairs, mostly from liquid drops on ceramics or glass and then raised by 28% (the median by which the solid metals' calculated surface energies exceed their liquids' measured surface tensions), and were 0.76 J/m² too high on average, most of all on nitrides, SiC and diamond, and their differences were worse than predicting none (1.04 against 0.54 J/m²). The dipole is unchecked. Where two metals' barriers were calculated to differ by 0.65 eV or more, the measured difference was typically a third of that, so a ranking of metals is the calculation's, and may not hold in real contacts. The 25 electron barriers that were calculated at 0.6 eV or less, with 1.5 eV or more for holes, were 0.5 eV too low on average. About a fifth of the library was added after this comparison: most of its magnets, ordered alloys and semimetals, every crystal of over 24 atoms, and those with Pr, Nd or a noble gas. Eleven electron barriers with those metals, seven of them Cr's, were then 0.77 eV off, or 0.43 without Cr on BN, which was 2.2 eV too low. Three more were stopped unfinished.", "properties": {"electron barrier": {"bar": "missed, with an error in a change of substrate of 0.63 eV, against a bar of 0.40 and 1.31 for predicting no change", "least_change_taken_as_resolved": "0.65 eV"}, "hole barrier": {"bar": "missed, with an error in a change of substrate of 0.80 eV, against a bar of 0.40 and 1.71 for predicting no change", "least_change_taken_as_resolved": "0.8 eV"}}, "failed": {"a barrier's change between two metals on one substrate": "an error of 0.44 eV, against a bar of 0.40 and 0.38 for predicting no change", "work of separation": "an error in a change of 1.04 J/m², against a bar of 0.45 and 0.54 for predicting no change"}}, "known_limit": "Against measurements of liquid metals on crystals with a gap, this method's works of separation did worse than predicting no change. They are those of ideal, clean faces, and can be many times the measured ones, above all on diamond, SiC and nitrides.", "warnings": ["Nothing tests how far the two crystals would react in time, or whether this interface could be grown. Other faces, endings or oxygen contents can give very different values."], "substrate": {"formula": "SnO2", "space_group": "P4_2/mnm", "lattice_lengths_A": [4.752, 4.752, 3.205], "face": "(101)", "cells_in_the_ending": 1, "outer_planes_before_relaxing": "O₂, Sn₂ at 0.8 Å, O₂ at 1.6 Å, O₂ at 2.7 Å", "on_the_relaxed_bare_face": "each element's outermost atom lies at a depth of 0.0 Å for O and 0.9 Å for Sn", "hse06_gap_eV": 2.85, "r2scan_rvv10_gap_without_spin_orbit_coupling_eV": 1.75, "spin_orbit_coupling_included": true, "bare_ionisation_energy_eV": 8.7, "bare_electron_affinity_eV": 5.85}, "film": {"formula": "PtCoO2", "space_group": "R-3m", "lattice_lengths_A": [2.815, 2.815, 17.819], "face": "(0001)", "cells_in_the_ending": 1, "outer_planes_before_relaxing": "Pt, O at 2.0 Å, Co at 3.0 Å", "on_the_relaxed_bare_face": "each element's outermost atom lies at a depth of 0.0 Å for Pt, 2.0 Å for O and 3.0 Å for Co", "note": "The lattice lengths are the unstrained crystal's, and the bare levels the strained film's.", "bare_work_function_eV": 5.3}, "fit": "4 cells of PtCoO₂(0001) on 1 of SnO₂(101), with [10-10] along [010], in 27.2 Å² and 74 atoms; the film is strained by +1.8% and −2.5% in the plane and +0.4% along its normal", "values": {"electron_barrier_eV": 1.25, "hole_barrier_eV": 1.6, "work_of_separation_J_per_m2": 3.97, "shortest_distance_across_A": 1.98, "interface_dipole_eV": -1.81}, "standard_errors": {}, "definitions": {"electron_barrier_eV": "The substrate's conduction edge less the Fermi level.", "hole_barrier_eV": "The Fermi level less the substrate's valence edge.", "work_of_separation_J_per_m2": "The energy to part the interface into two relaxed slabs, with the film still strained.", "shortest_distance_across_A": "The shortest distance between an atom of the substrate and one of the film.", "interface_dipole_eV": "How far joining raises the film's levels against the substrate's, from where a common vacuum level puts them."}, "search": ["the learned potential PET-MAD, with D3's dispersion, relaxed 32 placings of 2 pairs of endings, and has a work of separation of 3.80 J/m² for this one", "SnO₂ ends, before relaxing and in one cell of its face, in O₂, Sn₂ at 0.8 Å, O₂ at 1.6 Å, O₂ at 2.7 Å", "PtCoO₂ ends, before relaxing and in one cell of its face, in Pt, O at 2.0 Å, Co at 3.0 Å"], "other_endings": [], "bonding": "shortest distance across 1.98 Å (Pt–O, the film's atom first); contacts within 1.17 times their covalent radii and 0.7 Å of both atoms' shortest: Pt–O 7.3 per nm² at 1.98 Å, Pt–Sn 7.3 per nm² at 2.70 Å", "structure": {"cell_A": [[4.752, 0.0, 0.0], [0.0, 5.732, 0.0], [0.0, 0.0, 43.2]], "symbols": "O O Sn Sn O O O O Sn Sn O O O O Sn Sn O O O O Sn Sn O O O O Sn Sn O O O O Sn Sn O O O O Sn Sn O O O Co O Pt O Co O Pt O Co O Pt O Co O Pt O Co O Pt O Co O Pt O Co O Pt O Co O Pt", "substrate_atoms": 42, "positions_from_the_learned_potential_A": [[1.49, 3.85, 6.97], [0.88, 0.99, 6.97], [0.18, 5.09, 7.84], [2.19, 2.23, 7.84], [3.29, 0.51, 8.54], [3.84, 3.38, 8.54], [1.46, 2.03, 9.72], [0.92, 4.89, 9.73], [4.72, 3.22, 10.45], [2.41, 0.36, 10.45], [3.3, 4.43, 11.27], [3.82, 1.57, 11.27], [1.45, 0.23, 12.3], [0.92, 3.1, 12.3], [0.0, 1.44, 13.11], [2.38, 4.3, 13.11], [3.3, 2.64, 13.92], [3.83, 5.51, 13.92], [1.45, 4.17, 14.96], [0.92, 1.31, 14.96], [0.0, 5.38, 15.77], [2.38, 2.51, 15.77], [3.3, 0.85, 16.58], [3.83, 3.71, 16.58], [1.45, 2.38, 17.61], [0.92, 5.25, 17.61], [0.0, 3.58, 18.43], [2.38, 0.72, 18.43], [3.3, 4.79, 19.24], [3.83, 1.92, 19.24], [1.45, 0.58, 20.26], [0.92, 3.45, 20.26], [4.73, 1.79, 21.08], [2.4, 4.66, 21.08], [3.28, 3.0, 21.93], [3.84, 0.13, 21.93], [1.41, 4.51, 22.86], [0.96, 1.64, 22.86], [0.1, 0.01, 23.75], [2.28, 2.88, 23.75], [3.36, 1.27, 24.46], [3.77, 4.13, 24.45], [2.85, 2.86, 36.23], [3.63, 1.43, 35.35], [4.4, 5.73, 34.35], [4.4, 5.72, 32.38], [4.4, 5.72, 30.38], [2.79, 2.85, 29.41], [3.56, 1.42, 28.44], [3.5, 1.38, 26.43], [2.85, 5.73, 36.23], [3.63, 4.29, 35.35], [4.4, 2.86, 34.35], [4.4, 2.86, 32.38], [4.4, 2.85, 30.38], [2.79, 5.72, 29.41], [3.56, 4.29, 28.44], [3.62, 4.24, 26.42], [0.47, 4.29, 36.23], [1.25, 2.86, 35.35], [2.02, 1.43, 34.35], [2.02, 1.42, 32.38], [2.03, 1.42, 30.38], [0.42, 4.29, 29.41], [1.18, 2.85, 28.47], [1.31, 2.88, 26.26], [0.47, 1.43, 36.23], [1.25, 5.73, 35.35], [2.02, 4.29, 34.35], [2.02, 4.29, 32.38], [2.03, 4.29, 30.38], [0.42, 1.42, 29.41], [1.2, 5.72, 28.47], [1.07, 0.02, 26.26]], "relaxed_positions_A": [[1.49, 3.85, 6.97], [0.88, 0.99, 6.97], [0.18, 5.09, 7.84], [2.19, 2.23, 7.84], [3.29, 0.51, 8.54], [3.84, 3.38, 8.54], [1.46, 2.03, 9.72], [0.92, 4.89, 9.73], [4.72, 3.22, 10.45], [2.41, 0.36, 10.45], [3.3, 4.43, 11.27], [3.82, 1.57, 11.27], [1.45, 0.23, 12.3], [0.92, 3.1, 12.3], [0.0, 1.44, 13.11], [2.38, 4.3, 13.11], [3.3, 2.64, 13.92], [3.83, 5.51, 13.92], [1.45, 4.17, 14.96], [0.92, 1.31, 14.96], [0.0, 5.38, 15.77], [2.38, 2.51, 15.77], [3.3, 0.85, 16.58], [3.83, 3.71, 16.58], [1.45, 2.38, 17.61], [0.92, 5.25, 17.61], [0.0, 3.58, 18.43], [2.38, 0.72, 18.43], [3.3, 4.79, 19.24], [3.83, 1.92, 19.24], [1.45, 0.58, 20.26], [0.93, 3.45, 20.26], [4.73, 1.79, 21.07], [2.4, 4.66, 21.07], [3.3, 3.01, 21.92], [3.83, 0.14, 21.92], [1.41, 4.5, 22.87], [0.97, 1.64, 22.87], [0.09, 0.01, 23.75], [2.29, 2.87, 23.75], [3.39, 1.28, 24.48], [3.75, 4.15, 24.48], [2.84, 2.86, 36.28], [3.62, 1.43, 35.4], [4.39, 5.73, 34.4], [4.39, 5.72, 32.42], [4.39, 5.72, 30.43], [2.78, 2.85, 29.44], [3.56, 1.42, 28.47], [3.52, 1.38, 26.45], [2.84, 5.73, 36.28], [3.62, 4.29, 35.4], [4.39, 2.86, 34.4], [4.39, 2.85, 32.42], [4.39, 2.85, 30.42], [2.79, 5.72, 29.45], [3.56, 4.28, 28.47], [3.62, 4.25, 26.45], [0.47, 4.29, 36.28], [1.25, 2.86, 35.4], [2.02, 1.43, 34.4], [2.02, 1.42, 32.42], [2.02, 1.42, 30.42], [0.42, 4.28, 29.45], [1.18, 2.85, 28.5], [1.29, 2.88, 26.26], [0.47, 1.43, 36.28], [1.25, 5.73, 35.4], [2.02, 4.29, 34.4], [2.02, 4.29, 32.42], [2.02, 4.28, 30.42], [0.42, 1.42, 29.45], [1.19, 5.72, 28.51], [1.09, 0.01, 26.26]], "largest_force_eV_per_A": 0.032}, "run_times": ["structure search with the learned potential PET-MAD and D3 (74 atoms): 103 s on 16 vCPUs (Intel Xeon).", "r²SCAN+rVV10 potentials and edges of a bulk crystal in our DFT code (6 atoms): 6 s on 16 vCPUs (Intel Xeon).", "HSE06 band edges of a bulk crystal in our DFT code (6 atoms): 5 s on 16 vCPUs (AMD EPYC).", "r²SCAN+rVV10 relaxation of a slab in our DFT code, 3 runs (32 to 74 atoms): 34 to 127 s each on 16 vCPUs (AMD EPYC).", "r²SCAN+rVV10 single point of a slab in our DFT code, 3 runs (32 to 74 atoms): 29 to 127 s each on 16 vCPUs (AMD EPYC)."]}